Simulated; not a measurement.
{"reaction": "Pt(CH3)2(cod) + Zn(C2H5)2 → Pt(C2H5)(CH3)(cod) + Zn(C2H5)(CH3)", "what": "Exchange of ligands in the gas: CH3 on Pt changes places with C2H5 on the Zn of Zn(C2H5)2.", "abbreviations": {"cod": "1,5-cyclooctadiene, C8H12"}, "about": "One reaction of two uncharged molecules in the gas. The first is a precursor for atomic layer or chemical vapour deposition, a fragment of one or the product of its earlier exchanges, and the other a co-reactant, etchant, by-product or radical that it may meet. Such reactions run where doses overlap, and are only analogues of those on a surface. The reaction was listed by rule, so the same pair may react faster in another way, and its molecules may never have been made. Each is taken as a monomer, though some, such as BH3 and many of Al's, dimerise. Formulas show which atoms are joined, and no multiple bonds.", "method": {"program": "PySCF 2.15.1, in Gaussian basis sets with density fitting. Elements beyond Kr have scalar-relativistic core potentials, and lighter ones no relativity.", "search": "The learned potential OrbMol-v2 searched each molecule's shapes, conformers and spins. It sought the path from random guesses with the bonds half made, and by drawing the free molecules together, and followed each saddle down on both sides. Isomers of one complex are taken to interconvert freely.", "structures": "The lowest few forms of each molecule and the lowest path's saddles were relaxed in ωB97X-D3(BJ), in def2-TZVP with def2-SVP on C and H. So were that path's intermediates, and the reactants' complex and the deepest one where the potential binds them by over 34 kJ/mol, in one whole spin. That functional also gave the harmonic vibrations (by finite differences), the dipoles, the Mayer bond orders and the Hirshfeld charges, whose free atoms are spherical, spin-restricted Hartree–Fock ones.", "energies": "Single points on those structures in def2-TZVPD, with no counterpoise correction. ωB97M-V is the main method, and each molecule has the spin that is lowest in it. Open shells are unrestricted, and so is a singlet saddle, pair's complex or molecule with a partly filled d shell, where ωB97X-D3(BJ) finds that lower. Those states were tested for stability only in that functional, from which the others start. The d⁰ molecules of Cr, Ru and Os were tested too, unless a doubt says otherwise, but are taken as open shells only where all four functionals prefer that by 8 kJ/mol or more, since exact exchange favours it. Other singlet molecules are restricted and untested. r²SCAN has no exact exchange, and usually puts barriers too low. Spin–orbit coupling is left out, but for the levels of free O, OH and halogen atoms, which are from separate first-order PBE0 runs in our DFT code.", "thermal_terms": "Ideal gases at 1 bar, of rigid rotors with unscaled harmonic vibrations, each in one conformer. The entropy of modes under about 100 cm⁻¹ is damped by Grimme's formula. All the methods share these terms."}, "known_errors": ["Against measurements on small molecules, ωB97M-V missed three of our five marks. Its reaction enthalpies are off by 7 kJ/mol on average (8%) in 27 cases with no transition metal, which passed, and by 20 (24%) in 14 with one, which missed. Its 16 rates of abstraction are off threefold on average, which passed. Its 12 other rates are off twentyfold, and their changes between like cases by 106%, which missed. The worst are its only two of transition metals: Ti(NMe2)4 with NH3 is ten million times too slow, for no known reason, and Fe(CO)4 with H2, which changes spin, 20,000 times too fast. Its 20 activation energies are off by 7 kJ/mol (42%), which missed. In that order CCSD(T), which lacks that Ti case, is off by 6%, 16%, elevenfold, eightfold and 21%. Four more cases have no calculated rate. Nearly all the rates are of silanes and germanes, and none is of Mo, W, Ru, Rh or Ir, nor of an exchange between centres, a silylation, an addition to an oxo or a transfer of O.", "In 47 random cases with a rate, most of them small, a separate search from other random starts gave one over ten times higher in 1 (2%), by 300,000 times, and over ten times lower in 2.", "DFT refines only the potential's lowest saddle for a stage, unless that fails. "], "molecules": {"Pt(CH3)2(cod)": {"spin": "singlet", "reacting_bonds": ["Pt–C 2.06 Å, order 0.93"], "charges_e": ["Pt +0.36"], "dipole_D": 3.82, "symmetry_number": 2}, "Zn(C2H5)2": {"spin": "singlet", "reacting_bonds": ["Zn–C 1.96 Å, order 0.97"], "charges_e": ["Zn +0.48"], "dipole_D": 0.13, "symmetry_number": 2}, "Pt(C2H5)(CH3)(cod)": {"spin": "singlet", "reacting_bonds": ["Pt–C 2.06 Å, order 0.90"], "charges_e": ["Pt +0.36"], "dipole_D": 3.82, "symmetry_number": 1}, "Zn(C2H5)(CH3)": {"spin": "singlet", "reacting_bonds": ["Zn–C 1.94 Å, order 1.01"], "charges_e": ["Zn +0.48"], "dipole_D": 0.09, "symmetry_number": 1}}, "reaction_enthalpy_at_298_K_kJ_mol": {"ωB97M-V": -11.9, "PW6B95-D3(BJ)": -11.5, "PBE0-D3(BJ)": -10.7, "r²SCAN-D4": -11.0, "range": "1.2 kJ/mol, 11% of their mean size", "signs": "agree"}, "of_which_zero_point_kJ_mol": -0.2, "reaction_entropy_at_298_K_J_mol_K": 0.6, "ωB97M-V_reaction_free_energy_at_1_bar_kJ_mol": {"100 °C": -12.1, "200 °C": -12.1, "300 °C": -12.1, "400 °C": -12.1}, "paths": [{"whole_spin": "singlet", "tries": 208, "path": "The lowest found, which DFT didn't confirm whole, so it has no rate. A lower one may exist.", "stages": [{"no_saddle_in_DFT": "The potential has one between the reactants' complex and the products' complex. Its run crashed, or ran out of time or memory."}]}], "doubts": ["Some of these results are doubtful; see the notes after them."], "notes_on_the_results": {"doubts": ["On the potential the singlet saddle's descent towards the reactants stops in a strained form, about 47 kJ/mol over them. The way between the two wasn't sought, so the barrier may be higher.", "On the potential the singlet saddle's descent towards the products stops in a strained form, about 37 kJ/mol over them. The way between the two wasn't sought, so the barrier may be higher."]}, "run_times": ["search over shapes, conformers and spins, with the learned potential OrbMol-v2, 2 runs (29 to 32 atoms): 147 to 180 s each on 16 vCPUs (AMD EPYC).", "ωB97X-D3(BJ) relaxations and vibrations, and single points in four functionals, in PySCF, 2 runs (15 to 29 atoms): 303 to 2,460 s each on 8 vCPUs (AMD EPYC).", "search over shapes, conformers and spins, with the learned potential OrbMol-v2, 2 runs (12 to 15 atoms): 16 to 30 s each on 4 vCPUs (AMD EPYC, Intel Xeon).", "ωB97X-D3(BJ) relaxations and vibrations, and single points in four functionals, in PySCF (32 atoms): 2,545 s on 16 vCPUs (AMD EPYC).", "ωB97X-D3(BJ) relaxations and vibrations, and single points in four functionals, in PySCF (12 atoms): 303 s on 4 vCPUs (Intel Xeon).", "search for a reaction's path, with the learned potential OrbMol-v2 (44 atoms): 3,724 s on 16 vCPUs (AMD EPYC).", "a saddle search in PySCF, with no result as it passed its time limit: 60,004 s on 32 vCPUs (AMD EPYC).", "a saddle search in PySCF, with no result as it passed its time limit: 60,004 s on 60 vCPUs (AMD EPYC).", "search for a reaction's path, with the learned potential OrbMol-v2 (44 atoms): 2,254 s on 32 vCPUs (AMD EPYC)."]}